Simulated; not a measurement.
{"subject": "a clean grain boundary", "material": "TaC (rock salt)", "boundary": "Σ7 (321)[-111] symmetric tilt boundary", "method": "Plane-wave PAW DFT in our DFT code, at 0 K, without vibrations or spin–orbit coupling. The cell is a periodic bicrystal of 80 atoms, with two equivalent boundaries about 13 Å apart. r²SCAN relaxed its atoms (to 0.01 eV/Å, from a shaken start in place of the program's test for saddles) and its third vector, with the other two held at r²SCAN's bulk lattice. The boundary's energy is the bicrystal's excess over the perfect crystal, on the same k-points in the plane. The work of separation is the energy to part one boundary into two faces in 2 times its repeat, so it has no plastic work and no larger reconstruction. The faces are as the cut leaves them, and may keep part of the boundary. They may also be rough, or rebuild within that repeat as they relax. r²SCAN relaxed the faces on a coarser mesh, and their energy is on one as fine as the bicrystal's. Wherever its k-points in the plane aren't the bicrystal's, the work counts from a further single point of the bicrystal on them. The values in PBEsol and RPBE are single points on r²SCAN's structures, scaled evenly to each method's own bulk volume. The bicrystal's mesh has 86 k-points, a Gaussian smearing of 0.15 eV is extrapolated to none, and the smooth cutoff's middle is 450 eV in r²SCAN, 450 eV in PBEsol and 450 eV in RPBE. The search for lower electronic states was on for these energies.", "search": "Potentials only proposed the structures. 724 trials, many with annealing, varied the grains' slide and the boundary's number of atoms, in repeats of up to 2 coincidence cells, at the crystal's own composition. Most ran on the learned potential NEP89, and the learned potential PET-MAD ranked the best. The first two searches, which were independent, ended on the same energy. r²SCAN relaxed 4 candidates, and this is the lowest that ended soundly, or the simplest within 0.003 J/m² plus 0.7% of it. The cut is the weakest that the potential found in 671 trials, in the boundary's own repeat and a larger one. It tried flat and wavy cuts, and others from annealing which side each atom goes to, on a fitted count of broken bonds.", "lab_check": "Our energies of conducting compounds' boundaries have no lab check, as we found no usable measurement.", "our_tests": "These are of samples from all our crystals. Of 62 boundaries searched again, about three times as long and from other seeds, 4 fell by 3 to 5% in energy and no other by over 1%. In 30, grains 1.7 times as thick changed the energy by 1.3% on average (at most 6.5%), and the excess volume by 0.03 Å (10% of its mean). Relaxing 13 again, with no symmetry and the program's own tolerances and test for saddles, left 12 within 0.5%, while one grain of the other transformed. On six, VASP's r²SCAN was within 3% of our DFT code's in the work of separation, and in the energy within 4%, or 0.003 J/m² for a twin of 0.02.", "doubts": ["Its work of separation is an upper bound, as a larger repeat or a further search may find a weaker cut."], "geometry": {"relation": "The upper grain is the lower one turned by 180° about the boundary's normal.", "disorientation_deg": 38.2, "lower_grain's_directions": {"x": "[-111]", "y": "[1-45]"}, "r²SCAN_lattice_constants_A": [4.462, 4.462, 4.462], "in_series": ["symmetric tilt about [-111], at 38.2° (the tilt angle, which is 0° on (110))", "symmetric tilt about [11-2], at 135.6° (the tilt angle, which is 0° on (1-10))"]}, "boundary_energy_J_m2": {"r²SCAN": 2.461, "PBEsol": 2.64, "RPBE": 2.223}, "work_of_separation_J_m2": {"r²SCAN": 3.7, "PBEsol": 3.96, "RPBE": 3.08}, "agreement": "The methods agree on the sign of the boundary's energy, and span 17% of r²SCAN's value. The methods agree on the sign of the work of separation, and span 24% of r²SCAN's value.", "r²SCAN_plain_faces": {"about": "r²SCAN relaxed the perfect crystal's slab, 14 Å thick or more and in its smallest repeat, at the flat cut on this plane that the potential found weakest. Where the grains' planes differ, it's the mean of their two slabs. They weren't rebuilt, and here lie well above the faces that the boundary's own cut leaves. The work to those faces is the work of that cleaving less the boundary's energy.", "work_of_cleaving_the_perfect_crystal_J_m2": 6.76, "work_of_separation_to_those_faces_J_m2": 4.3}, "r²SCAN_form": {"about": "A bond joins unlike atoms within 2.79 Å, so any between like atoms go uncounted. An atom is disturbed if its nearest shells, of twelve or more atoms, lie, as a root mean square, over a tenth of the shortest bond from their places in either grain. A hole's radius is the distance from its middle to the nearest nucleus. Counts are for one boundary.", "excess_volume_A3_per_A2": 0.64, "repeat_in_coincidence_cells": 1, "repeat's_area_A2": 37.2, "the_boundary's_plane_is": "no mirror or glide plane", "disturbed_atoms_per_nm2": 56.4, "net_bonds_missing_per_nm2": 21.5, "bonds_cut_in_separation_per_nm2": 12.1, "shortest_distances_A": {"bicrystal": {"C–C": 1.41, "C–Ta": 2.07, "Ta–Ta": 2.81}, "bulk": {"C–C": 3.16, "C–Ta": 2.23, "Ta–Ta": 3.16}}, "roomiest_hole's_radius_A": {"bicrystal": 2.37, "bulk": 1.93}}, "r²SCAN_sites": {"about": "The 12 most disturbed of the boundary's unlike sites, and then the bulk's.", "columns": ["element", "height_over_the_boundary_A", "in_each_repeat", "bonds", "shortest_bond_A", "mean_bond_A", "voronoi_volume_A3", "bader_charge_e"], "rows": [["C", -0.23, 1, 5, 2.12, 2.22, 13.0, -1.83], ["Ta", -0.32, 1, 5, 2.13, 2.2, 14.1, 1.69], ["C", 0.44, 1, 4, 2.12, 2.27, 11.4, -1.22], ["Ta", 1.18, 1, 5, 2.1, 2.21, 12.4, 1.66], ["C", -0.96, 1, 4, 2.14, 2.2, 10.2, -1.24], ["Ta", -0.91, 1, 4, 2.07, 2.18, 14.9, 1.76], ["C", 1.55, 1, 5, 2.13, 2.21, 13.0, -1.92], ["Ta", 1.54, 1, 5, 2.08, 2.2, 13.4, 1.82], ["C", -1.37, 1, 5, 2.13, 2.2, 13.8, -1.87], ["Ta", -1.61, 1, 5, 2.11, 2.19, 11.9, 1.64], ["Ta", 2.2, 1, 5, 2.08, 2.18, 13.5, 1.84], ["C", 2.14, 1, 5, 2.08, 2.19, 12.7, -1.88], ["Ta", "bulk", null, 6, 2.23, 2.23, 11.1, 2.01], ["C", "bulk", null, 6, 2.23, 2.23, 11.1, -2.01]]}, "r²SCAN_other_forms": [{"repeat_in_coincidence_cells": 2, "boundary_energy_J_m2": 2.478, "excess_volume_A3_per_A2": 0.33}, {"repeat_in_coincidence_cells": 1, "boundary_energy_J_m2": 2.525, "excess_volume_A3_per_A2": 0.24}], "r²SCAN_structure": {"about": "The relaxed bicrystal, in Cartesian Å. One boundary lies at z = 12.57, and the other at about 0.", "cell": [[5.152, 4.819, 0.0], [-2.576, 4.819, 0.0], [0.0, 0.0, 25.13]], "atoms": ["C 0.04 0.54 0.44", "Ta 1.41 2.30 1.18", "Ta -1.00 4.07 1.54", "C 2.71 3.97 1.55", "C 0.15 5.70 2.14", "Ta 4.02 5.53 2.20", "C 0.07 2.60 2.78", "Ta 1.34 7.36 2.86", "C 2.69 9.12 3.34", "Ta 1.39 4.37 3.35", "C 2.69 6.04 3.96", "Ta -1.21 6.04 4.01", "Ta -1.20 2.95 4.47", "C 2.70 2.93 4.55", "C 0.09 4.66 5.16", "Ta 3.97 4.66 5.17", "C 0.10 1.57 5.76", "Ta 1.40 6.37 5.80", "Ta 1.41 3.28 6.31", "C 2.68 8.11 6.34", "C 2.69 5.00 6.96", "Ta -1.17 4.98 6.97", "C 0.12 6.72 7.53", "Ta 3.95 6.74 7.54", "C 0.13 3.61 8.14", "Ta 1.37 8.48 8.17", "Ta 1.38 5.33 8.75", "C 0.11 0.53 8.75", "C 2.70 7.08 9.29", "Ta 1.41 2.21 9.29", "C 2.66 4.00 9.98", "Ta -1.10 3.91 10.01", "Ta 3.98 5.80 10.57", "C 0.12 5.65 10.58", "Ta 1.44 7.37 10.96", "C 0.15 2.60 11.20", "C 2.69 9.14 11.61", "Ta 1.48 4.29 11.66", "Ta -1.25 5.99 12.24", "C 2.54 6.13 12.34", "C 2.54 9.10 13.01", "Ta 1.17 7.34 13.75", "Ta 3.58 5.57 14.10", "C -0.13 5.67 14.12", "C 2.43 3.94 14.70", "Ta -1.44 4.11 14.77", "C 2.50 7.04 15.34", "Ta 1.24 2.28 15.43", "C -0.11 0.51 15.91", "Ta 1.19 5.27 15.92", "C -0.11 3.60 16.53", "Ta 3.78 3.60 16.58", "Ta 3.77 6.69 17.03", "C -0.13 6.71 17.12", "C 2.48 4.98 17.73", "Ta -1.40 4.97 17.73", "C 2.48 8.07 18.33", "Ta 1.17 3.27 18.37", "Ta 1.16 6.36 18.88", "C -0.11 1.53 18.91", "C -0.11 4.64 19.52", "Ta 3.74 4.66 19.54", "C 2.46 2.92 20.10", "Ta -1.37 2.90 20.11", "C 2.45 6.03 20.70", "Ta 1.21 1.15 20.74", "Ta 1.19 4.30 21.31", "C 2.47 9.11 21.32", "C -0.12 2.56 21.85", "Ta 1.17 7.43 21.86", "C -0.08 5.64 22.54", "Ta 3.67 5.73 22.57", "Ta -1.40 3.84 23.14", "C 2.46 3.99 23.15", "Ta 1.14 2.27 23.52", "C 2.43 7.04 23.76", "C -0.11 0.50 24.17", "Ta 1.10 5.35 24.22", "Ta 3.83 3.65 24.81", "C 0.03 3.51 24.90"]}, "notes_on_the_results": {"doubts": ["In r²SCAN the cleaved cell is spin-polarised."]}, "run_times": ["search for the boundary's low forms, on the learned potential NEP89 (in LAMMPS) and the learned potential PET-MAD, 2 runs: 406 to 456 s each on 16 vCPUs (Intel Xeon).", "r²SCAN relaxation of the bulk, in our DFT code (2 atoms): 16 s on 16 vCPUs (AMD EPYC).", "r²SCAN relaxation of one form of the boundary, with single points of it and of the perfect crystal, in our DFT code, 3 runs (80 atoms): 405 to 1,968 s each on 16 vCPUs (Intel Xeon).", "r²SCAN relaxation of one form of the boundary, with single points of it and of the perfect crystal, in our DFT code (160 atoms): 771 s on 32 vCPUs (AMD EPYC).", "r²SCAN single points of the bicrystal and the perfect crystal, in our DFT code, 3 runs (80 to 160 atoms): 38 to 66 s each on one H100.", "search for the weakest cut, on the learned potential PET-MAD, 2 runs (80 to 160 atoms): 102 to 217 s each on 16 vCPUs (AMD EPYC).", "r²SCAN relaxation and single point of the cleaved cell, in our DFT code, 4 runs (48 to 160 atoms): 44 to 193 s each on one H100.", "search for the weakest cut, by annealing on broken bonds and then on the learned potential PET-MAD, 2 runs (80 to 160 atoms): 130 to 380 s each on 16 vCPUs (AMD EPYC).", "r²SCAN single point of the bicrystal, on the k-points of its wider cleaved cell, in our DFT code (80 atoms): 32 s on one H100.", "PBEsol relaxation of the bulk, in our DFT code (2 atoms): 16 s on 16 vCPUs (AMD EPYC).", "PBEsol single points of the bicrystal and the perfect crystal, in our DFT code (80 atoms): 50 s on one H100.", "PBEsol single point of the cleaved cell, in our DFT code (160 atoms): 66 s on one H100.", "PBEsol single point of the bicrystal, on the k-points of its wider cleaved cell, in our DFT code (80 atoms): 22 s on one H100.", "RPBE relaxation of the bulk, in our DFT code (2 atoms): 18 s on 16 vCPUs (AMD EPYC).", "RPBE single points of the bicrystal and the perfect crystal, in our DFT code (80 atoms): 29 s on one H100.", "RPBE single point of the cleaved cell, in our DFT code (160 atoms): 126 s on one H100.", "RPBE single point of the bicrystal, on the k-points of its wider cleaved cell, in our DFT code (80 atoms): 21 s on one H100.", "search for the perfect crystal's weakest flat cut, on the learned potential PET-MAD (48 atoms): 16 s on 8 vCPUs (Intel Xeon)."]}